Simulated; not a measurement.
{"material": "amorphous Si₃₆Al₂₇La₂₀Y₁₇ oxide", "family": "silicate, aluminate and oxynitride glasses", "design": {"Al": 27, "Mg": 0, "Sr": 0, "La": 20, "Y": 17, "Sc": 0, "Ta": 0, "Ti": 0, "nitrogen": 0}, "nominal_atomic_percent": {"Si": 13.43, "Al": 10.07, "La": 7.46, "Y": 6.34, "O": 62.69}, "method": "One small cell of this glass, which a learned potential quenched from the melt. r²SCAN in the DFT code relaxed the atoms without spin, in a cell whose volume the potential had set, and HSE06 was run on the result. A gap lies between a cell's highest filled and lowest empty levels at Γ, so tail and defect states count. The formation energy is from the elements' crystals and O₂ and N₂ molecules, with no correction. The quench is many orders of magnitude faster than any real melt's, and the glass has no hydrogen or pores, so a deposited film may be denser or lighter. This composition may crystallise or unmix when it is really melted.", "check_against_measurements": "None of these values has been checked against measurements.", "atoms_in_the_cell": {"Al": 9, "La": 6, "O": 52, "Si": 11, "Y": 5}, "shows_crystalline_order": false, "formation_energy_ev_per_atom": -3.283, "r2scan_gap_ev": 4.501, "hse06_gap_ev": 5.626, "relaxation": {"converged": true, "steps": 11, "energy_change_ev": -0.141, "largest_force_left_ev_per_angstrom": 0.055}, "structure_from_the_learned_potential": {"cubic_cell_side_angstrom": 10.449, "positions_angstrom": {"Al": [[9.73, 4.926, 2.358], [6.875, 5.277, 2.459], [2.784, 1.762, 1.578], [1.813, 0.518, 4.262], [8.512, 10.007, 2.584], [0.795, 2.911, 7.256], [6.0, 8.464, 9.86], [9.239, 8.793, 10.275], [0.992, 6.717, 0.922]], "La": [[9.311, 10.076, 6.571], [5.289, 4.457, 7.554], [0.688, 7.034, 8.101], [5.973, 2.941, 0.356], [1.797, 0.015, 9.201], [2.35, 4.23, 3.623]], "O": [[5.249, 2.182, 8.645], [3.621, 8.075, 2.927], [7.752, 8.324, 6.549], [7.673, 8.03, 10.031], [7.43, 3.873, 8.648], [9.076, 9.137, 4.02], [1.461, 4.517, 7.626], [6.655, 5.895, 6.405], [3.7, 5.78, 1.675], [7.436, 1.194, 7.74], [1.429, 9.373, 3.518], [9.665, 2.513, 7.898], [0.62, 3.352, 5.534], [2.163, 1.922, 3.254], [10.034, 7.153, 10.438], [9.509, 4.282, 0.751], [5.112, 0.248, 6.892], [5.74, 6.505, 3.061], [2.634, 3.596, 1.268], [1.384, 1.436, 0.493], [3.331, 6.177, 7.444], [1.68, 8.278, 1.092], [8.203, 1.924, 10.108], [1.626, 1.428, 7.551], [9.441, 9.972, 1.111], [6.929, 9.317, 2.482], [8.966, 6.511, 5.299], [3.783, 8.496, 6.505], [5.258, 7.479, 8.586], [4.275, 4.478, 9.768], [3.521, 4.183, 5.8], [8.89, 6.268, 7.957], [5.07, 8.009, 0.82], [3.415, 0.134, 4.868], [8.486, 2.582, 4.962], [6.152, 1.415, 4.213], [5.819, 10.15, 9.391], [8.334, 1.363, 2.697], [10.232, 3.372, 3.138], [1.899, 5.73, 10.259], [2.669, 8.297, 8.805], [6.94, 3.614, 2.976], [1.676, 5.992, 5.344], [0.145, 1.002, 4.731], [10.122, 9.407, 8.866], [0.464, 8.508, 6.354], [5.552, 9.164, 4.755], [8.421, 6.011, 2.725], [4.578, 1.837, 1.643], [6.566, 5.149, 0.761], [3.115, 10.346, 1.749], [0.727, 5.965, 2.519]], "Si": [[5.868, 0.769, 8.197], [3.844, 7.686, 7.888], [2.444, 5.165, 6.492], [4.603, 7.1, 2.031], [4.472, 9.75, 5.773], [3.142, 4.863, 0.372], [8.217, 2.442, 8.563], [7.394, 2.262, 3.755], [2.421, 9.01, 2.281], [8.043, 6.696, 6.643], [10.073, 2.553, 4.576]], "Y": [[0.255, 7.542, 4.446], [5.143, 0.01, 2.918], [8.266, 5.747, 10.01], [7.217, 7.885, 4.24], [9.842, 2.031, 1.065]]}}, "structure_relaxed_by_dft": {"cubic_cell_side_angstrom": 10.449, "positions_angstrom": {"Al": [[9.727, 4.914, 2.321], [6.91, 5.323, 2.396], [2.791, 1.762, 1.592], [1.793, 0.517, 4.286], [8.474, 10.014, 2.59], [0.752, 2.907, 7.202], [6.027, 8.457, 9.856], [9.271, 8.795, 10.283], [1.016, 6.707, 0.937]], "La": [[9.292, 10.087, 6.605], [5.293, 4.407, 7.569], [0.718, 7.092, 8.139], [6.019, 2.921, 0.389], [1.924, 0.089, 9.125], [2.369, 4.24, 3.634]], "O": [[5.151, 2.153, 8.7], [3.665, 8.094, 2.924], [7.785, 8.294, 6.57], [7.705, 8.024, 10.025], [7.405, 3.853, 8.656], [9.041, 9.126, 4.025], [1.46, 4.475, 7.627], [6.696, 5.845, 6.486], [3.701, 5.762, 1.706], [7.35, 1.213, 7.717], [1.445, 9.376, 3.516], [9.607, 2.511, 7.812], [0.619, 3.379, 5.484], [2.185, 1.915, 3.281], [10.06, 7.144, 10.441], [9.509, 4.258, 0.72], [4.939, 0.145, 7.071], [5.761, 6.51, 3.049], [2.588, 3.605, 1.304], [1.414, 1.442, 0.458], [3.336, 6.137, 7.51], [1.703, 8.263, 1.122], [8.241, 1.885, 10.06], [1.531, 1.377, 7.411], [9.426, 9.968, 1.132], [6.874, 9.355, 2.518], [8.929, 6.497, 5.245], [3.751, 8.378, 6.418], [5.3, 7.532, 8.529], [4.268, 4.437, 9.805], [3.507, 4.18, 5.811], [8.974, 6.25, 7.928], [5.082, 7.929, 0.774], [3.389, 0.125, 4.921], [8.491, 2.625, 4.925], [6.126, 1.545, 4.258], [5.877, 10.176, 9.492], [8.275, 1.373, 2.666], [10.232, 3.351, 3.088], [1.913, 5.725, 10.264], [2.712, 8.338, 8.768], [6.991, 3.657, 2.911], [1.665, 6.013, 5.394], [0.112, 1.009, 4.696], [10.181, 9.404, 8.876], [0.419, 8.519, 6.333], [5.601, 9.271, 4.843], [8.453, 6.055, 2.646], [4.584, 1.878, 1.685], [6.578, 5.172, 0.712], [3.15, 10.356, 1.757], [0.73, 5.942, 2.526]], "Si": [[5.821, 0.761, 8.262], [3.863, 7.667, 7.866], [2.44, 5.16, 6.519], [4.615, 7.091, 2.022], [4.426, 9.714, 5.824], [3.139, 4.845, 0.398], [8.19, 2.429, 8.535], [7.388, 2.314, 3.734], [2.451, 9.021, 2.287], [8.085, 6.665, 6.636], [10.071, 2.564, 4.538]], "Y": [[0.217, 7.542, 4.439], [5.125, 0.084, 3.007], [8.286, 5.734, 9.971], [7.189, 7.911, 4.263], [9.85, 2.005, 1.04]]}}, "run_times": ["a learned potential's quench at 7 K/ps in LAMMPS, 4 melts to a run, 4 runs (402 atoms): 3,699 to 3,747 s each on 4 vCPUs (AMD EPYC).", "a learned potential's quench of 6 small cells in LAMMPS (83 atoms): 242 s on 4 vCPUs (AMD EPYC).", "r²SCAN relaxation, 6 runs (78 to 83 atoms): 34 to 95 s each on 16 vCPUs (AMD EPYC, Intel Xeon).", "r²SCAN single point, 6 runs (78 to 83 atoms): 6 to 26 s each on 16 vCPUs (AMD EPYC, Intel Xeon).", "HSE06 single point, 6 runs (78 to 83 atoms): 15 to 66 s each on 16 vCPUs (AMD EPYC, Intel Xeon)."]}